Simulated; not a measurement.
{"material": "Pm-3m TmIn₃(110) on Pnma BaCu₂Se₂(001)", "family": "metals on semiconductors and insulators", "design": {"substrate": "BaCu2Se2", "film": "TmIn3", "fit": 1}, "method": "One abrupt interface between two stoichiometric slabs in vacuum, at 0 K, with the film strained to the substrate. Indices are on the axes of each space group's standard setting. Each crystal was relaxed beforehand in r²SCAN+rVV10 in VASP. The learned potential PET-MAD ranked its faces and endings, and with D3 chose the arrangement, and but for magnetic metals and some other magnets set the film's thinning and inner displacements and each slab's far face, which DFT holds as they are. r²SCAN+rVV10 in our DFT code (PAW, 480 eV, dipole correction) relaxed up to 6 Å on each side of the interface, and the same atoms of each slab alone, for up to three pairs of endings. The values are those of the pair with the highest work of separation less the cost of its two cuts, which is the potential's less what the bare slabs gain in DFT. Band edges are those of the unstrained bulk crystals in HSE06, plus any spin–orbit shift from r²SCAN in VASP, lined up by the atoms' potentials in each slab's middle, and followed to the interface along any field there.", "check_against_measurements": {"summary": "The barriers were compared with published measurements on 249 pairs, whatever face was measured and with a pair's two barriers related by its measured gap, and were 0.45 eV off for electrons and 0.53 for holes (root mean square), with the largest misses on wide gaps. Their differences between two substrates under one metal beat predicting none, though for electrons only narrowly without the gaps of over 5 eV, but those between two metals on one substrate didn't: they were 0.44 eV off against 0.38, though 70% of those measured at 0.2 eV or more had the right sign. The works were compared with those of 62 pairs, mostly from liquid drops on ceramics or glass and then raised by 28% (the median by which the solid metals' calculated surface energies exceed their liquids' measured surface tensions), and were 0.76 J/m² too high on average, most of all on nitrides, SiC and diamond, and their differences were worse than predicting none (1.04 against 0.54 J/m²). The dipole is unchecked. Where two metals' barriers were calculated to differ by 0.65 eV or more, the measured difference was typically a third of that, so a ranking of metals is the calculation's, and may not hold in real contacts. The 25 electron barriers that were calculated at 0.6 eV or less, with 1.5 eV or more for holes, were 0.5 eV too low on average. About a fifth of the library was added after this comparison: most of its magnets, ordered alloys and semimetals, every crystal of over 24 atoms, and those with Pr, Nd or a noble gas. Eleven electron barriers with those metals, seven of them Cr's, were then 0.77 eV off, or 0.43 without Cr on BN, which was 2.2 eV too low. Three more were stopped unfinished.", "properties": {"electron barrier": {"bar": "missed, with an error in a change of substrate of 0.63 eV, against a bar of 0.40 and 1.31 for predicting no change", "least_change_taken_as_resolved": "0.65 eV"}, "hole barrier": {"bar": "missed, with an error in a change of substrate of 0.80 eV, against a bar of 0.40 and 1.71 for predicting no change", "least_change_taken_as_resolved": "0.8 eV"}}, "failed": {"a barrier's change between two metals on one substrate": "an error of 0.44 eV, against a bar of 0.40 and 0.38 for predicting no change", "work of separation": "an error in a change of 1.04 J/m², against a bar of 0.45 and 0.54 for predicting no change"}}, "known_limit": "Against measurements of liquid metals on crystals with a gap, this method's works of separation did worse than predicting no change. They are those of ideal, clean faces, and can be many times the measured ones, above all on diamond, SiC and nitrides. Where our DFT code holds a lanthanide's 4f shell in the core, it uses pslibrary's PAW files with an added f projector. That projector was set by agreement with VASP, so a repeat in VASP isn't wholly independent.", "warnings": ["The 4f electrons of Tm are held in the core, as for a trivalent atom, by pslibrary's PAW files with an added f projector that was set by agreement with VASP.", "Nothing tests how far the two crystals would react in time, or whether this interface could be grown. Other faces, endings or oxygen contents can give very different values."], "caution": "Some of these results are doubtful; see the notes after them.", "substrate": {"formula": "BaCu2Se2", "space_group": "Pnma", "lattice_lengths_A": [9.511, 4.175, 10.752], "face": "(001)", "cells_in_the_ending": 1, "outer_planes_before_relaxing": "Cu, CuSe at 0.8 Å, CuSe at 1.6 Å, Cu at 2.4 Å", "on_the_relaxed_bare_face": "each element's outermost atom lies at a depth of 0.0 Å for Se, 0.3 Å for Cu and 2.9 Å for Ba", "hse06_gap_eV": 1.69, "r2scan_rvv10_gap_without_spin_orbit_coupling_eV": 1.0, "spin_orbit_coupling_included": true, "bare_ionisation_energy_eV": 5.64, "bare_electron_affinity_eV": 3.95}, "film": {"formula": "TmIn3", "space_group": "Pm-3m", "lattice_lengths_A": [4.554, 4.554, 4.554], "face": "(110)", "cells_in_the_ending": 1, "outer_planes_before_relaxing": "TmIn, In₂ at 1.6 Å", "on_the_relaxed_bare_face": "each element's outermost atom lies at a depth of 0.0 Å for In and 0.3 Å for Tm", "note": "The lattice lengths are the unstrained crystal's, and the bare levels the strained film's.", "bare_work_function_eV": 3.67}, "fit": "4 cells of TmIn₃(110) on 3 of BaCu₂Se₂(001), with [001] along [100], in 119.1 Å² and 214 atoms; the film is strained by +4.4% and −2.8% in the plane and −0.8% along its normal", "values": {"electron_barrier_eV": 1.1, "hole_barrier_eV": 0.59, "work_of_separation_J_per_m2": 1.67, "shortest_distance_across_A": 2.6, "interface_dipole_eV": -1.38}, "standard_errors": {}, "definitions": {"electron_barrier_eV": "The substrate's conduction edge less the Fermi level.", "hole_barrier_eV": "The Fermi level less the substrate's valence edge.", "work_of_separation_J_per_m2": "The energy to part the interface into two relaxed slabs, with the film still strained.", "shortest_distance_across_A": "The shortest distance between an atom of the substrate and one of the film.", "interface_dipole_eV": "How far joining raises the film's levels against the substrate's, from where a common vacuum level puts them."}, "search": ["the learned potential PET-MAD, with D3's dispersion, relaxed 48 placings of 6 pairs of endings, and has a work of separation of 1.74 J/m² for this one", "BaCu₂Se₂ ends, before relaxing and in one cell of its face, in Cu, CuSe at 0.8 Å, CuSe at 1.6 Å, Cu at 2.4 Å", "TmIn₃ ends, before relaxing and in one cell of its face, in TmIn, In₂ at 1.6 Å", "the potential has no spin, and was given Y in place of Tm"], "other_endings": ["in the same DFT with TmIn₃ ending in In₂, TmIn at 1.6 Å, which ranks 0.44 J/m² behind: electron barrier 1.08 eV, hole barrier 0.61 eV, dipole −0.94 eV and work of separation 1.22 J/m², with a bare work function of 4.08 eV for TmIn₃ and In–Cu nearest across (its joined cell's furthest atom, of Cu, moved 1.79 Å; less sure, for a rearranged joined cell and a rearranged bare slab)", "in the same DFT with BaCu₂Se₂ ending in CuSe, Cu at 0.8 Å, BaSe at 1.4 Å, which ranks 0.47 J/m² behind: electron barrier 0.70 eV, hole barrier 0.99 eV, dipole −0.27 eV and work of separation 1.17 J/m², with a bare ionisation energy of 4.93 eV for BaCu₂Se₂ and In–Cu nearest across (its joined cell's furthest atom, of Cu, moved 1.90 Å; less sure, for a rearranged joined cell and a rearranged bare slab)"], "bonding": "shortest distance across 2.60 Å (In–Cu, the film's atom first); contacts within 1.17 times their covalent radii and 0.7 Å of both atoms' shortest: In–Cu 15.9 per nm² at 2.60–3.17 Å, Tm–Cu 12.6 per nm² at 2.68–3.29 Å, Tm–Se 5.9 per nm² at 2.68–3.23 Å, In–Se 3.4 per nm² at 2.79–2.93 Å", "structure": {"cell_A": [[0.0, 9.511, 0.0], [-12.526, 0.0, 0.0], [0.0, 0.0, 51.84]], "symbols": "Se Ba Ba Se Cu Cu Se Se Cu Cu Se Ba Ba Se Cu Cu Se Se Cu Cu Se Ba Ba Se Cu Cu Se Se Cu Cu Se Ba Ba Se Cu Cu Se Se Cu Cu Se Ba Ba Se Cu Cu Se Se Cu Cu Se Ba Ba Se Cu Cu Se Se Cu Cu Se Ba Ba Se Cu Cu Se Se Cu Cu Se Ba Ba Se Cu Cu Se Se Cu Cu Se Ba Ba Se Cu Cu Se Se Cu Cu Se Ba Ba Se Cu Cu Se Se Cu Cu Se Ba Ba Se Cu Cu Se Se Cu Cu Se Ba Ba Se Cu Cu Se Se Cu Cu Se Ba Ba Se Cu Cu Se Se Cu Cu Se Ba Ba Se Cu Cu Se Se Cu Cu Se Ba Ba Se Cu Cu Se Se Cu Cu In In Tm In In In Tm In In In Tm In In In Tm In In In Tm In In In Tm In In In Tm In In In Tm In In In Tm In In In Tm In In In Tm In In In Tm In In In Tm In In In Tm In In In Tm In In In Tm In", "substrate_atoms": 150, "positions_from_the_learned_potential_A": [[-5.22, 9.41, 6.69], [-7.31, 2.26, 6.92], [-7.31, 7.34, 8.19], [-5.22, 4.64, 8.27], [-5.22, 0.48, 9.03], [-7.31, 4.06, 9.68], [-7.31, 1.54, 9.84], [-5.22, 7.98, 10.58], [-5.22, 5.47, 10.63], [-7.3, 8.92, 11.42], [-7.31, 4.96, 12.0], [-5.22, 2.3, 12.09], [-5.22, 7.05, 13.65], [-7.31, 0.21, 13.74], [-7.31, 4.23, 14.36], [-5.22, 0.74, 15.09], [-5.22, 3.24, 15.14], [-7.31, 6.27, 15.98], [-7.31, 8.77, 16.02], [-5.22, 5.28, 16.75], [-5.22, 9.3, 17.38], [-7.31, 2.46, 17.46], [-7.31, 7.21, 19.03], [-5.22, 4.55, 19.11], [-5.22, 0.52, 19.74], [-7.31, 4.02, 20.47], [-7.31, 1.51, 20.51], [-5.22, 8.0, 21.35], [-5.22, 5.49, 21.4], [-7.31, 8.99, 22.13], [-7.31, 4.96, 22.76], [-5.22, 2.3, 22.84], [-5.22, 7.05, 24.4], [-7.31, 0.21, 24.49], [-7.31, 4.23, 25.11], [-5.22, 0.74, 25.84], [-5.22, 3.24, 25.89], [-7.31, 6.27, 26.73], [-7.31, 8.77, 26.78], [-5.22, 5.28, 27.51], [-5.28, 9.36, 28.18], [-7.31, 2.6, 28.25], [-7.26, 7.01, 29.82], [-5.14, 4.55, 29.89], [-5.35, 0.6, 30.57], [-7.72, 4.14, 32.72], [-7.42, 1.76, 31.33], [-5.12, 8.04, 32.08], [-5.05, 4.25, 32.57], [-7.19, 9.18, 32.8], [-1.05, 9.41, 6.69], [-3.13, 2.26, 6.92], [-3.13, 7.34, 8.19], [-1.04, 4.64, 8.27], [-1.04, 0.48, 9.03], [-3.13, 4.06, 9.68], [-3.13, 1.54, 9.84], [-1.04, 7.98, 10.58], [-1.04, 5.47, 10.63], [-3.13, 8.92, 11.42], [-3.13, 4.96, 12.0], [-1.04, 2.3, 12.09], [-1.04, 7.05, 13.65], [-3.13, 0.21, 13.74], [-3.13, 4.23, 14.36], [-1.04, 0.74, 15.09], [-1.04, 3.24, 15.14], [-3.13, 6.27, 15.98], [-3.13, 8.77, 16.02], [-1.04, 5.28, 16.75], [-1.04, 9.3, 17.38], [-3.13, 2.46, 17.46], [-3.13, 7.21, 19.03], [-1.04, 4.55, 19.11], [-1.04, 0.52, 19.74], [-3.13, 4.02, 20.47], [-3.13, 1.51, 20.51], [-1.04, 8.0, 21.35], [-1.04, 5.49, 21.4], [-3.13, 8.99, 22.13], [-3.13, 4.96, 22.76], [-1.04, 2.3, 22.84], [-1.04, 7.05, 24.4], [-3.13, 0.21, 24.49], [-3.13, 4.23, 25.11], [-1.04, 0.74, 25.84], [-1.04, 3.24, 25.89], [-3.13, 6.27, 26.73], [-3.13, 8.77, 26.78], [-1.04, 5.28, 27.51], [-1.03, 9.35, 28.16], [-3.15, 2.46, 28.19], [-3.15, 7.22, 29.69], [-1.15, 4.58, 29.79], [-1.09, 0.5, 30.53], [-3.1, 4.1, 31.19], [-3.18, 1.5, 31.28], [-1.12, 7.95, 32.06], [-1.66, 4.28, 33.05], [-3.06, 9.2, 32.94], [-9.4, 9.41, 6.69], [-11.48, 2.26, 6.92], [-11.49, 7.34, 8.19], [-9.39, 4.64, 8.27], [-9.39, 0.48, 9.03], [-11.48, 4.06, 9.68], [-11.48, 1.54, 9.84], [-9.39, 7.98, 10.58], [-9.39, 5.47, 10.63], [-11.48, 8.92, 11.42], [-11.48, 4.96, 12.0], [-9.39, 2.3, 12.09], [-9.39, 7.05, 13.65], [-11.48, 0.21, 13.74], [-11.48, 4.23, 14.36], [-9.39, 0.74, 15.09], [-9.39, 3.24, 15.14], [-11.48, 6.27, 15.98], [-11.48, 8.77, 16.02], [-9.39, 5.28, 16.75], [-9.39, 9.3, 17.38], [-11.48, 2.46, 17.46], [-11.48, 7.21, 19.03], [-9.39, 4.55, 19.11], [-9.39, 0.52, 19.74], [-11.48, 4.02, 20.47], [-11.48, 1.51, 20.51], [-9.39, 8.0, 21.35], [-9.39, 5.49, 21.4], [-11.48, 8.99, 22.13], [-11.48, 4.96, 22.76], [-9.39, 2.3, 22.84], [-9.39, 7.05, 24.4], [-11.48, 0.21, 24.49], [-11.48, 4.23, 25.11], [-9.39, 0.74, 25.84], [-9.39, 3.24, 25.89], [-11.48, 6.27, 26.73], [-11.48, 8.77, 26.78], [-9.39, 5.28, 27.51], [-9.39, 9.31, 28.11], [-11.49, 2.56, 28.24], [-11.51, 7.09, 29.77], [-9.42, 4.61, 29.89], [-9.36, 0.71, 30.31], [-12.37, 3.71, 31.6], [-11.46, 1.48, 31.31], [-9.35, 8.29, 31.85], [-10.14, 4.48, 32.28], [-11.56, 8.93, 32.96], [-1.54, 9.06, 45.14], [-10.87, 9.06, 45.15], [-12.47, 6.68, 43.48], [-3.08, 6.68, 43.89], [-10.87, 9.06, 41.96], [-1.54, 9.06, 41.97], [-3.07, 6.68, 40.33], [-12.47, 6.68, 40.33], [-1.51, 9.04, 38.72], [-10.92, 9.04, 38.71], [-12.45, 6.7, 37.04], [-3.07, 6.81, 37.07], [-10.92, 9.04, 35.49], [-1.49, 9.13, 35.26], [-3.12, 6.53, 33.83], [-12.25, 5.91, 33.54], [-7.8, 9.06, 45.14], [-4.61, 9.06, 45.15], [-6.21, 6.68, 43.48], [-9.34, 6.68, 43.89], [-4.61, 9.06, 41.96], [-7.8, 9.06, 41.97], [-9.34, 6.68, 40.33], [-6.21, 6.68, 40.33], [-7.78, 9.06, 38.7], [-4.65, 9.05, 38.76], [-6.22, 6.73, 37.1], [-9.33, 6.7, 37.14], [-4.64, 9.1, 35.32], [-7.71, 9.05, 35.41], [-9.32, 6.64, 33.99], [-6.32, 6.2, 33.84], [-1.54, 4.3, 45.14], [-10.87, 4.3, 45.15], [-12.47, 1.93, 43.48], [-3.08, 1.92, 43.89], [-10.87, 4.3, 41.96], [-1.54, 4.3, 41.97], [-3.07, 1.92, 40.33], [-12.47, 1.92, 40.33], [-1.51, 4.33, 38.75], [-10.89, 4.29, 38.7], [-12.5, 1.91, 37.15], [-3.07, 1.82, 37.14], [-10.8, 4.11, 35.51], [-1.57, 4.4, 35.71], [-3.19, 2.28, 33.99], [-0.08, 2.21, 33.93], [-7.8, 4.3, 45.14], [-4.61, 4.3, 45.15], [-6.21, 1.93, 43.48], [-9.34, 1.92, 43.89], [-4.61, 4.3, 41.96], [-7.8, 4.3, 41.97], [-9.34, 1.92, 40.33], [-6.21, 1.92, 40.33], [-7.78, 4.29, 38.71], [-4.63, 4.33, 38.74], [-6.17, 1.9, 37.18], [-9.34, 1.78, 37.03], [-4.69, 4.39, 35.66], [-7.87, 4.1, 35.52], [-9.42, 1.6, 33.45], [-6.2, 2.12, 33.93]], "relaxed_positions_A": [[-5.22, 9.41, 6.69], [-7.31, 2.26, 6.92], [-7.31, 7.34, 8.19], [-5.22, 4.64, 8.27], [-5.22, 0.48, 9.03], [-7.31, 4.06, 9.68], [-7.31, 1.54, 9.84], [-5.22, 7.98, 10.58], [-5.22, 5.47, 10.63], [-7.3, 8.92, 11.42], [-7.31, 4.96, 12.0], [-5.22, 2.3, 12.09], [-5.22, 7.05, 13.65], [-7.31, 0.21, 13.74], [-7.31, 4.23, 14.36], [-5.22, 0.74, 15.09], [-5.22, 3.24, 15.14], [-7.31, 6.27, 15.98], [-7.31, 8.77, 16.02], [-5.22, 5.28, 16.75], [-5.22, 9.3, 17.38], [-7.31, 2.46, 17.46], [-7.31, 7.21, 19.03], [-5.22, 4.55, 19.11], [-5.22, 0.52, 19.74], [-7.31, 4.02, 20.47], [-7.31, 1.51, 20.51], [-5.22, 8.0, 21.35], [-5.22, 5.49, 21.4], [-7.31, 8.99, 22.13], [-7.31, 4.96, 22.76], [-5.22, 2.3, 22.84], [-5.22, 7.05, 24.4], [-7.31, 0.21, 24.49], [-7.31, 4.23, 25.11], [-5.22, 0.74, 25.84], [-5.22, 3.24, 25.89], [-7.31, 6.27, 26.73], [-7.31, 8.77, 26.78], [-5.22, 5.28, 27.51], [-5.28, 9.34, 28.19], [-7.31, 2.59, 28.25], [-7.27, 6.98, 29.81], [-5.16, 4.54, 29.85], [-5.36, 0.57, 30.6], [-7.71, 4.12, 32.85], [-7.44, 1.74, 31.31], [-5.12, 7.99, 32.1], [-4.97, 4.3, 32.75], [-7.22, 9.18, 32.77], [-1.05, 9.41, 6.69], [-3.13, 2.26, 6.92], [-3.13, 7.34, 8.19], [-1.04, 4.64, 8.27], [-1.04, 0.48, 9.03], [-3.13, 4.06, 9.68], [-3.13, 1.54, 9.84], [-1.04, 7.98, 10.58], [-1.04, 5.47, 10.63], [-3.13, 8.92, 11.42], [-3.13, 4.96, 12.0], [-1.04, 2.3, 12.09], [-1.04, 7.05, 13.65], [-3.13, 0.21, 13.74], [-3.13, 4.23, 14.36], [-1.04, 0.74, 15.09], [-1.04, 3.24, 15.14], [-3.13, 6.27, 15.98], [-3.13, 8.77, 16.02], [-1.04, 5.28, 16.75], [-1.04, 9.3, 17.38], [-3.13, 2.46, 17.46], [-3.13, 7.21, 19.03], [-1.04, 4.55, 19.11], [-1.04, 0.52, 19.74], [-3.13, 4.02, 20.47], [-3.13, 1.51, 20.51], [-1.04, 8.0, 21.35], [-1.04, 5.49, 21.4], [-3.13, 8.99, 22.13], [-3.13, 4.96, 22.76], [-1.04, 2.3, 22.84], [-1.04, 7.05, 24.4], [-3.13, 0.21, 24.49], [-3.13, 4.23, 25.11], [-1.04, 0.74, 25.84], [-1.04, 3.24, 25.89], [-3.13, 6.27, 26.73], [-3.13, 8.77, 26.78], [-1.04, 5.28, 27.51], [-1.03, 9.32, 28.17], [-3.15, 2.46, 28.21], [-3.16, 7.17, 29.72], [-1.15, 4.55, 29.82], [-1.08, 0.49, 30.55], [-3.17, 4.06, 31.23], [-3.19, 1.46, 31.3], [-1.14, 7.95, 32.11], [-1.68, 4.34, 32.99], [-3.12, 9.19, 33.04], [-9.4, 9.41, 6.69], [-11.48, 2.26, 6.92], [-11.49, 7.34, 8.19], [-9.39, 4.64, 8.27], [-9.39, 0.48, 9.03], [-11.48, 4.06, 9.68], [-11.48, 1.54, 9.84], [-9.39, 7.98, 10.58], [-9.39, 5.47, 10.63], [-11.48, 8.92, 11.42], [-11.48, 4.96, 12.0], [-9.39, 2.3, 12.09], [-9.39, 7.05, 13.65], [-11.48, 0.21, 13.74], [-11.48, 4.23, 14.36], [-9.39, 0.74, 15.09], [-9.39, 3.24, 15.14], [-11.48, 6.27, 15.98], [-11.48, 8.77, 16.02], [-9.39, 5.28, 16.75], [-9.39, 9.3, 17.38], [-11.48, 2.46, 17.46], [-11.48, 7.21, 19.03], [-9.39, 4.55, 19.11], [-9.39, 0.52, 19.74], [-11.48, 4.02, 20.47], [-11.48, 1.51, 20.51], [-9.39, 8.0, 21.35], [-9.39, 5.49, 21.4], [-11.48, 8.99, 22.13], [-11.48, 4.96, 22.76], [-9.39, 2.3, 22.84], [-9.39, 7.05, 24.4], [-11.48, 0.21, 24.49], [-11.48, 4.23, 25.11], [-9.39, 0.74, 25.84], [-9.39, 3.24, 25.89], [-11.48, 6.27, 26.73], [-11.48, 8.77, 26.78], [-9.39, 5.28, 27.51], [-9.4, 9.28, 28.1], [-11.49, 2.55, 28.25], [-11.53, 7.07, 29.78], [-9.45, 4.59, 29.88], [-9.36, 0.69, 30.29], [-12.27, 3.77, 31.63], [-11.45, 1.49, 31.3], [-9.38, 8.24, 31.85], [-10.06, 4.47, 32.35], [-11.53, 8.86, 32.99], [-1.5, 9.1, 45.12], [-10.84, 9.1, 45.13], [-12.44, 6.72, 43.46], [-3.05, 6.72, 43.87], [-10.84, 9.1, 41.94], [-1.51, 9.1, 41.95], [-3.04, 6.72, 40.32], [-12.44, 6.72, 40.32], [-1.49, 9.08, 38.68], [-10.91, 9.09, 38.68], [-12.42, 6.73, 37.03], [-3.04, 6.83, 37.04], [-10.87, 9.08, 35.49], [-1.46, 9.16, 35.27], [-3.12, 6.52, 33.84], [-12.24, 5.93, 33.59], [-7.77, 9.1, 45.12], [-4.57, 9.1, 45.13], [-6.18, 6.72, 43.46], [-9.31, 6.72, 43.87], [-4.58, 9.1, 41.94], [-7.77, 9.1, 41.95], [-9.3, 6.72, 40.32], [-6.17, 6.72, 40.32], [-7.76, 9.1, 38.67], [-4.6, 9.09, 38.71], [-6.2, 6.77, 37.1], [-9.32, 6.73, 37.12], [-4.62, 9.17, 35.36], [-7.71, 9.09, 35.39], [-9.31, 6.66, 34.01], [-6.33, 6.25, 33.92], [-1.5, 4.35, 45.12], [-10.84, 4.35, 45.13], [-12.44, 1.97, 43.46], [-3.05, 1.97, 43.87], [-10.84, 4.35, 41.94], [-1.51, 4.35, 41.95], [-3.04, 1.97, 40.32], [-12.44, 1.97, 40.32], [-1.49, 4.37, 38.72], [-10.85, 4.31, 38.66], [-12.48, 1.96, 37.13], [-3.04, 1.91, 37.1], [-10.78, 4.09, 35.48], [-1.54, 4.44, 35.67], [-3.17, 2.34, 33.94], [-0.08, 2.18, 33.9], [-7.77, 4.35, 45.12], [-4.57, 4.35, 45.13], [-6.18, 1.97, 43.46], [-9.31, 1.97, 43.87], [-4.58, 4.35, 41.94], [-7.77, 4.35, 41.95], [-9.3, 1.97, 40.32], [-6.17, 1.97, 40.32], [-7.76, 4.32, 38.72], [-4.59, 4.38, 38.73], [-6.13, 1.94, 37.19], [-9.3, 1.8, 37.0], [-4.66, 4.41, 35.68], [-7.85, 4.11, 35.58], [-9.41, 1.57, 33.38], [-6.2, 2.09, 33.95]], "largest_force_eV_per_A": 0.036}, "notes_on_the_results": {"warnings": ["The joined cell has rearranged, moving an atom of Cu in BaCu₂Se₂ by 1.7 Å, and another search could end elsewhere.", "The crystals have begun to react or mix, and the values include that. These atoms have lost at least half of their shortest bonds to their own crystal, and are bonded to the other: 1 Cu of BaCu₂Se₂ (from Se to In).", "Alone, the slab of BaCu₂Se₂ has rearranged, moving an atom of Cu by 3.1 Å. Its bare levels are that slab's, and the work is measured against it."]}, "run_times": ["structure search with the learned potential PET-MAD and D3 (214 atoms): 449 s on 16 vCPUs (AMD EPYC).", "r²SCAN+rVV10 potentials and edges of a bulk crystal in our DFT code (20 atoms): 10 s on 16 vCPUs (AMD EPYC).", "HSE06 band edges of a bulk crystal in our DFT code (20 atoms): 23 s on 60 vCPUs (AMD EPYC).", "r²SCAN+rVV10 relaxation of a slab in our DFT code, 8 runs (64 to 214 atoms): 86 to 4,257 s each on 16 vCPUs (AMD EPYC, Intel Xeon).", "r²SCAN+rVV10 single point of a slab in our DFT code, 5 runs (150 to 214 atoms): 305 to 1,260 s each on 60 vCPUs (AMD EPYC, Intel Xeon).", "r²SCAN+rVV10 single point of a slab in our DFT code, 2 runs (64 atoms): 72 to 113 s each on 16 vCPUs (Intel Xeon)."]}